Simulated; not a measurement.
{"formula": "Ag3US4", "space_group": "P2/c", "property": "magnetic ordering temperature, exchange couplings and magnons", "method": {"name": "r²SCAN fit to collinear orders' energies, with a classical Monte Carlo", "program": "The DFT code and UppASD 6.0.2", "known_error": "Our tests had too few crystals with such spins to give its error."}, "notes": ["The couplings are from the energies of collinear orders, with the relaxed crystal held. 21 runs were made, in cells of up to 32 atoms. The k-meshes have 30 to 60 points.", "The Curie–Weiss temperature is much rougher than an ordering temperature, and can have the wrong sign where couplings compete.", "With the same couplings, quantum spins S would have mean-field and Curie–Weiss temperatures (S + 1)/S times as large as these classical ones.", "The remaining notes are on the crystal's structure and ground state.", "A partly filled 5f shell has several states in r²SCAN, and a calculation can end in one that is up to 0.1 eV per atom above the lowest, with another gap and another ranking of the magnetic orders.", "The ground state's moments on uranium are the spins alone, without the orbital moments that spin–orbit coupling brings. The real moments on uranium, and their order, may be quite different, or they may vanish.", "r²SCAN puts the filled 5f levels of uranium too high and the empty ones too low, so the real gap may be much wider than r²SCAN's.", "r²SCAN can choose the wrong magnetic order, or give one to a crystal that really has none."], "caution": "Some of these results are doubtful; see the notes after them.", "values": {"neel_temperature_K": null}, "structure": {"cell": {"a": 6.588, "b": 7.761, "c": 6.796, "beta": 110.19}, "sites": [["Ag", "2e", 0, 0.1348, 0.25], ["Ag", "2e", 0, 0.6375, 0.25], ["Ag", "2f", 0.5, 0.3769, 0.25], ["U", "2f", 0.5, 0.8494, 0.25], ["S", "4g", 0.2425, 0.3753, 0.5118], ["S", "4g", 0.2697, 0.1093, 0.0003]], "relaxed_in": "r²SCAN", "starting_structure": "a guess, made by putting other elements into another crystal's structure, and relaxing or resizing it with learned potentials"}, "ground_state": {"method": "r²SCAN", "program": "dft", "energy_above_hull_meV_per_atom": 0, "magnetic_order": "antiferromagnetic"}, "notes_on_the_results": {"notes": ["The fit is too poor for any of the figures below to be given as a value. Such a misfit comes from couplings of more than two spins, from orbitals that are filled differently in different orders, or from longer couplings than could be fitted.", "They are fitted to E = −Σ J e·e over pairs of unit vectors, so a positive J favours parallel spins. There are 7 couplings, out to 7.8 Å, which take in those of longer bonds. Of the couplings, 5 are too small to tell from none, and taken as none. The fit misses the energies by 0.48 meV per spin, where those energies span 6.8 meV per spin. The spins are U 1.0 μB, by the orders' net moments. Spin–orbit coupling is left out, and the functional describes the f moments of U badly, so what follows may be far from the truth.", "The chief couplings in meV, each with the first atom's number of such neighbours and how their spins lie: U–U −2.59 (2 at 4.12 Å, opposed), −0.59 (2 at 7.66 Å, opposed).", "All of one atom's couplings add up to: U +6.36 meV. In such a sum each counts as positive where it favours this order. In the model, parallel spins lie 6.4 meV per spin above this order, with the structure held.", "In the model this order is stable against every small turn, so no spiral, canting or other order lies lower.", "In a classical Monte Carlo (UppASD) it orders at 8.3 K, against 25 K in mean field. In one direction its order has next to no stiffness, since its layers or chains are hardly coupled or since couplings cancel, and a lone layer or chain of such spins never quite orders. So the Monte Carlo's figure is only an estimate: the temperature at which the order spreads across the finite sample that was simulated, or across one of its layers. Whether and where the real crystal orders would depend on its anisotropy and on quantum fluctuations, which are left out. The Curie–Weiss temperature is −25 K for these classical spins.", "Magnons, by UppASD's linear spin-wave theory without anisotropy: their band is 12 meV wide, and long waves travel at 7.5 km/s in the fastest direction. The long waves' speed in the slowest direction couldn't be settled.", "The remaining notes are on the crystal's structure and ground state.", "The ground state's band edges weren't searched for again with spin–orbit coupling, so its gap with that may be too wide."]}, "run_times": {"this_property": ["r²SCAN single point, 21 runs (spin-polarised): from 15 s (16 atoms, 60 k-points) to 85 s (32 atoms, 36 k-points) on 16 vCPUs (Intel Xeon), summing to 16 min.", "UppASD, classical Heisenberg Monte Carlo temperature scan with the model's ground state and spin waves (4 spins and 8 couplings per cell, supercells of some thousands of spins): 34 s on 16 vCPUs (AMD EPYC).", "Together these used 4.5 vCPU-hours."]}}